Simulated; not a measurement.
{"material": "I4₁/a CaZnF₄(101) on R-3m LiRhO₂(0001)", "family": "junctions of semiconductors and insulators", "design": {"substrate": "LiRhO2", "film": "CaZnF4", "fit": 1}, "method": "One abrupt interface between two stoichiometric slabs in vacuum, at 0 K, with the film strained to the substrate. Each crystal was relaxed beforehand in r²SCAN+rVV10 in VASP. The learned potential PET-MAD ranked its faces and endings, and with D3 chose the arrangement, and but for a ferromagnet set the film's thinning and inner displacements and each slab's far face, which DFT holds as they are. r²SCAN+rVV10 in our DFT code (PAW, 480 eV, dipole correction) relaxed up to 6 Å on each side of the interface, and the same atoms of each slab alone, for up to three pairs of endings. The values are those of the pair with the highest work of separation less what its two cuts cost in the potential. Band edges are those of the unstrained bulk crystals in HSE06, plus any spin–orbit shift from r²SCAN in VASP, lined up by the atoms' potentials in each slab's middle, and followed to the interface along any field there.", "check_against_measurements": {"summary": "The valence offsets were compared with published measurements on 103 pairs, whatever face was measured, and the conduction offsets on 40, many of them derived from measured gaps. They were 0.91 and 0.93 eV off (root mean square). Half of the valence offsets were within 0.38 eV, but 19 missed by over 1 eV, and the worst by 3.9 eV. Sorted afterwards, those with a face that is said to be made neutral by a partly filled plane, or with a warning of a field, did no better than predicting no change, and those with a gap of over 6 eV were about 1.2 eV off. The work and the dipole are unchecked. About a fifth of the library was added after this comparison: most of its magnets, ordered alloys and semimetals, every crystal of over 24 atoms, and those with Pr, Nd or a noble gas.", "properties": {"valence offset": {"bar": "missed, with a mean error in a change of 0.92 eV, against a bar of 0.35 and 1.76 for predicting no change", "least_change_taken_as_resolved": "0.95 eV"}, "conduction offset": {"bar": "missed, with a mean error in a change of 0.70 eV, against a bar of 0.35 and 1.42 for predicting no change", "least_change_taken_as_resolved": "0.95 eV"}}}, "known_limit": "Where a line on other endings gives only their values, their warnings weren't printed. Such an ending may have a field, charge in its bands, next to no gap or rearranged atoms, as about half of those in a test of junctions did. Our DFT code often warns that a k-mesh, which is shifted off Γ, lacks the crystal's symmetry. For 107 bulk crystals with that warning, the HSE06 gaps were within 0.1 eV of VASP's. Its effect on the slabs is untested.", "warnings": ["LiRhO₂'s bare levels, and so the dipole, are those of its partly filled plane, and may be far from a real surface's.", "Nothing tests whether the two crystals would react, or whether this interface could be grown. Other faces, endings or oxygen contents can give very different values."], "caution": "Some of these results are doubtful; see the notes after them.", "substrate": {"formula": "LiRhO2", "space_group": "R-3m", "lattice_lengths_A": [3.034, 3.034, 13.973], "face": "(0001)", "cells_in_the_ending": 2, "outer_planes_before_relaxing": "Li, O₂ at 1.2 Å, Rh₂ at 2.3 Å", "hse06_gap_eV": 3.38, "spin_orbit_coupling_included": true, "bare_ionisation_energy_eV": 3.81, "bare_electron_affinity_eV": 0.43}, "film": {"formula": "CaZnF4", "space_group": "I4_1/a", "lattice_lengths_A": [5.239, 5.239, 10.921], "face": "(101)", "cells_in_the_ending": 1, "outer_planes_before_relaxing": "CaF, F at 0.5 Å, F at 0.8 Å, Zn at 1.3 Å", "hse06_gap_eV": 7.82, "spin_orbit_coupling_included": true, "bare_ionisation_energy_eV": 8.49, "bare_electron_affinity_eV": 0.66}, "fit": "2 cells of CaZnF₄(101) on 8 of LiRhO₂(0001), with [010] along [10-10], in 63.8 Å² and 224 atoms; the film is strained by +0.3% and +0.2% in the plane and −0.1% along its normal", "values": {"valence_offset_eV": -4.61, "conduction_offset_eV": -0.17, "work_of_separation_J_per_m2": 1.52, "shortest_distance_across_A": 1.85, "interface_dipole_eV": 0.07, "alignment": "staggered (type II), with the lower conduction edge in CaZnF₄ and the higher valence edge in LiRhO₂"}, "standard_errors": {}, "definitions": {"valence_offset_eV": "The film's valence edge less the substrate's.", "conduction_offset_eV": "The film's conduction edge less the substrate's.", "work_of_separation_J_per_m2": "The energy to part the interface into two relaxed slabs, with the film still strained.", "shortest_distance_across_A": "The shortest distance between an atom of the substrate and one of the film.", "interface_dipole_eV": "How far joining raises the film's levels against the substrate's, from where a common vacuum level puts them."}, "search": ["the learned potential PET-MAD, with D3's dispersion, relaxed 32 placings of 2 pairs of endings, and has a work of separation of 1.74 J/m² for this one", "LiRhO₂(0001) is made neutral by a partly filled outer plane, and ends, before relaxing and in 2 cells of its face, in Li, O₂ at 1.2 Å, Rh₂ at 2.3 Å", "CaZnF₄ ends, before relaxing and in one cell of its face, in CaF, F at 0.5 Å, F at 0.8 Å, Zn at 1.3 Å"], "other_endings": ["in the same DFT with CaZnF₄ ending in F, Zn at 0.4 Å, F at 0.9 Å, F at 1.2 Å, which ranks 0.20 J/m² behind: valence offset −4.16 eV, conduction offset +0.28 eV, dipole +2.15 eV and work of separation 1.25 J/m²"], "bonding": "shortest distance across 1.85 Å (F–Li, the film's atom first); contacts within 1.17 times their covalent radii and 0.7 Å of both atoms' shortest: F–Li 14.1 per nm² at 1.85–2.12 Å, Ca–O 7.8 per nm² at 2.28–2.59 Å", "structure": {"cell_A": [[0.0, 5.256, 0.0], [-12.137, 0.0, 0.0], [0.0, 0.0, 50.4]], "symbols": "Li O O Rh Rh O O Li Li O O Rh Rh O O Li Li O O Rh Rh O O Li Li O O Rh Rh O O Li Li O O Rh Rh O O Li Li O O Rh Rh O O Li Li O O Rh Rh O O Li Li O O Rh Rh O O Li Li O O Rh Rh O O Li Li O O Rh Rh O O Li Li O O Rh Rh O O Li Li O O Rh Rh O O Li Li O O Rh Rh O O Li Li O O Rh Rh O O Li Li O O Rh Rh O O Li Li O O Rh Rh O O Li F Ca F F Zn F F Zn F F Ca F F Ca F F Zn F F Zn F F Ca F F Ca F F Zn F F Zn F F Ca F F Ca F F Zn F F Zn F F Ca F F Ca F F Zn F F Zn F F Ca F F Ca F F Zn F F Zn F F Ca F F Ca F F Zn F F Zn F F Ca F F Ca F F Zn F F Zn F F Ca F", "substrate_atoms": 128, "positions_from_the_learned_potential_A": [[-9.1, 3.55, 6.79], [-7.59, 2.68, 7.56], [-9.1, 5.22, 7.63], [-9.1, 1.75, 8.65], [-7.59, 4.39, 8.72], [-7.59, 0.91, 9.76], [-9.1, 3.47, 9.79], [-7.58, 2.63, 11.0], [-9.1, 5.25, 11.02], [-9.1, 1.75, 12.24], [-7.59, 4.38, 12.24], [-7.59, 0.88, 13.32], [-9.1, 3.5, 13.32], [-9.1, 5.26, 14.41], [-7.59, 2.63, 14.41], [-9.1, 1.75, 15.65], [-7.59, 4.38, 15.65], [-7.59, 0.88, 16.89], [-9.1, 3.5, 16.89], [-9.1, 5.26, 17.98], [-7.59, 2.63, 17.98], [-7.59, 4.38, 19.06], [-9.1, 1.75, 19.06], [-7.6, 0.88, 20.3], [-9.1, 3.51, 20.29], [-9.1, 5.22, 21.46], [-7.58, 2.6, 21.48], [-7.6, 4.36, 22.57], [-9.11, 1.72, 22.55], [-9.1, 3.46, 23.61], [-7.62, 0.85, 23.6], [-6.1, 0.1, 24.66], [-6.07, 3.55, 6.79], [-4.55, 2.68, 7.56], [-6.07, 5.22, 7.63], [-6.07, 1.75, 8.65], [-4.55, 4.39, 8.72], [-4.55, 0.91, 9.76], [-6.07, 3.47, 9.79], [-4.55, 2.63, 11.0], [-6.06, 5.25, 11.02], [-6.07, 1.75, 12.24], [-4.55, 4.38, 12.24], [-4.55, 0.88, 13.32], [-6.07, 3.5, 13.32], [-6.07, 5.26, 14.41], [-4.55, 2.63, 14.41], [-6.07, 1.75, 15.65], [-4.55, 4.38, 15.65], [-4.55, 0.88, 16.89], [-6.07, 3.5, 16.89], [-6.07, 5.26, 17.98], [-4.55, 2.63, 17.98], [-4.55, 4.38, 19.06], [-6.07, 1.75, 19.06], [-4.54, 0.88, 20.33], [-6.06, 3.52, 20.32], [-6.04, 5.25, 21.53], [-4.53, 2.66, 21.55], [-4.54, 4.4, 22.65], [-6.08, 1.76, 22.6], [-6.09, 3.52, 23.66], [-4.57, 0.9, 23.73], [-5.27, 2.71, 25.24], [-3.03, 3.55, 6.79], [-1.52, 2.68, 7.56], [-3.04, 5.22, 7.63], [-3.04, 1.75, 8.65], [-1.52, 4.39, 8.72], [-1.52, 0.91, 9.76], [-3.04, 3.47, 9.79], [-1.51, 2.63, 11.0], [-3.03, 5.25, 11.02], [-3.03, 1.75, 12.24], [-1.52, 4.38, 12.24], [-1.52, 0.88, 13.32], [-3.03, 3.5, 13.32], [-3.03, 5.26, 14.41], [-1.52, 2.63, 14.41], [-3.03, 1.75, 15.65], [-1.52, 4.38, 15.65], [-1.52, 0.88, 16.89], [-3.03, 3.5, 16.89], [-3.03, 5.26, 17.98], [-1.52, 2.63, 17.98], [-1.52, 4.38, 19.06], [-3.03, 1.75, 19.06], [-1.52, 0.87, 20.33], [-3.03, 3.49, 20.34], [-3.03, 0.07, 21.58], [-1.54, 2.68, 21.58], [-1.51, 4.43, 22.66], [-3.04, 1.8, 22.69], [-3.01, 3.57, 23.79], [-1.52, 0.94, 23.79], [-1.45, 2.72, 24.74], [-12.14, 3.55, 6.79], [-10.62, 2.68, 7.56], [-0.0, 5.22, 7.63], [-0.0, 1.75, 8.65], [-10.62, 4.39, 8.72], [-10.62, 0.91, 9.76], [-0.0, 3.47, 9.79], [-10.62, 2.63, 11.0], [-12.13, 5.25, 11.02], [-12.14, 1.75, 12.24], [-10.62, 4.38, 12.24], [-10.62, 0.88, 13.32], [-12.14, 3.5, 13.32], [-12.14, 5.26, 14.41], [-10.62, 2.63, 14.41], [-12.14, 1.75, 15.65], [-10.62, 4.38, 15.65], [-10.62, 0.88, 16.89], [-12.14, 3.5, 16.89], [-12.14, 5.26, 17.98], [-10.62, 2.63, 17.98], [-10.62, 4.38, 19.06], [-12.14, 1.75, 19.06], [-10.64, 0.88, 20.3], [-0.01, 3.51, 20.33], [-0.01, 0.0, 21.52], [-10.65, 2.58, 21.48], [-10.61, 4.35, 22.56], [-12.13, 1.75, 22.62], [-12.11, 3.51, 23.64], [-10.61, 0.83, 23.61], [-11.53, 4.94, 25.1], [-3.88, 4.8, 43.61], [-8.36, 0.74, 43.07], [-6.31, 1.74, 42.88], [-6.79, 4.42, 42.69], [-4.95, 0.46, 42.29], [-3.63, 1.96, 41.98], [-8.42, 1.85, 41.22], [-6.87, 3.12, 41.23], [-5.03, 4.61, 40.68], [-5.68, 2.01, 40.19], [-3.55, 2.96, 39.82], [-7.64, 4.35, 39.89], [-8.04, 1.47, 38.63], [-6.05, 0.31, 38.67], [-3.91, 1.26, 38.29], [-4.6, 3.88, 37.97], [-8.5, 2.94, 37.5], [-7.2, 4.29, 37.07], [-6.2, 1.58, 36.74], [-4.9, 2.94, 36.31], [-8.8, 1.99, 35.84], [-3.42, 1.98, 35.53], [-7.37, 0.31, 35.14], [-5.38, 4.3, 35.03], [-5.75, 1.57, 34.06], [-3.76, 0.31, 33.95], [-7.71, 3.89, 33.56], [-8.4, 1.25, 33.25], [-6.23, 2.94, 32.78], [-4.92, 4.29, 32.35], [-3.93, 1.58, 32.02], [-8.69, 0.31, 31.59], [-6.53, 1.99, 31.12], [-7.22, 4.61, 30.8], [-5.06, 0.33, 30.49], [-3.13, 4.31, 30.32], [-3.41, 1.65, 29.33], [-7.62, 2.86, 29.27], [-5.59, 4.04, 28.74], [-5.92, 1.43, 28.56], [-4.09, 2.91, 28.07], [-8.54, 1.14, 27.66], [-7.72, 3.82, 27.05], [-6.53, 0.08, 27.31], [-3.95, 2.02, 26.36], [-5.14, 4.51, 26.07], [-8.8, 2.29, 25.6], [-6.62, 1.49, 25.89], [-9.95, 2.17, 43.61], [-2.29, 3.36, 43.07], [-0.25, 4.36, 42.88], [-0.73, 1.79, 42.69], [-11.02, 3.08, 42.29], [-9.7, 4.59, 41.98], [-2.35, 4.48, 41.22], [-0.81, 0.49, 41.23], [-11.1, 1.99, 40.68], [-11.74, 4.64, 40.19], [-9.62, 0.33, 39.82], [-1.57, 1.72, 39.89], [-1.97, 4.1, 38.63], [-12.12, 2.94, 38.67], [-9.98, 3.89, 38.29], [-10.67, 1.25, 37.97], [-2.43, 0.31, 37.5], [-1.13, 1.66, 37.07], [-0.13, 4.21, 36.74], [-10.97, 0.31, 36.31], [-2.73, 4.62, 35.84], [-9.49, 4.61, 35.53], [-1.3, 2.93, 35.14], [-11.45, 1.67, 35.03], [-11.82, 4.2, 34.06], [-9.83, 2.94, 33.95], [-1.64, 1.26, 33.56], [-2.33, 3.88, 33.25], [-0.16, 0.31, 32.78], [-10.99, 1.66, 32.35], [-10.0, 4.21, 32.02], [-2.63, 2.94, 31.59], [-0.46, 4.62, 31.12], [-1.15, 1.98, 30.8], [-11.17, 2.94, 30.5], [-9.2, 1.65, 30.31], [-9.54, 4.13, 29.25], [-1.53, 0.31, 29.2], [-11.5, 1.37, 28.76], [-12.09, 4.0, 28.54], [-10.24, 0.05, 27.89], [-2.94, 4.43, 27.72], [-1.41, 1.4, 26.96], [-12.05, 2.66, 27.1], [-10.44, 3.84, 26.44], [-10.83, 1.21, 26.28], [-2.92, 0.06, 25.63], [-0.97, 3.99, 25.96]], "relaxed_positions_A": [[-9.1, 3.55, 6.79], [-7.59, 2.68, 7.56], [-9.1, 5.22, 7.63], [-9.1, 1.75, 8.65], [-7.59, 4.39, 8.72], [-7.59, 0.91, 9.76], [-9.1, 3.47, 9.79], [-7.58, 2.63, 11.0], [-9.1, 5.25, 11.02], [-9.1, 1.75, 12.24], [-7.59, 4.38, 12.24], [-7.59, 0.88, 13.32], [-9.1, 3.5, 13.32], [-9.1, 5.26, 14.41], [-7.59, 2.63, 14.41], [-9.1, 1.75, 15.65], [-7.59, 4.38, 15.65], [-7.59, 0.88, 16.89], [-9.1, 3.5, 16.89], [-9.1, 5.26, 17.98], [-7.59, 2.63, 17.98], [-7.59, 4.38, 19.06], [-9.1, 1.75, 19.06], [-7.59, 0.88, 20.3], [-9.11, 3.52, 20.29], [-9.1, 5.23, 21.49], [-7.56, 2.62, 21.52], [-7.6, 4.37, 22.6], [-9.11, 1.73, 22.57], [-9.11, 3.48, 23.63], [-7.63, 0.87, 23.65], [-6.11, 0.06, 24.67], [-6.07, 3.55, 6.79], [-4.55, 2.68, 7.56], [-6.07, 5.22, 7.63], [-6.07, 1.75, 8.65], [-4.55, 4.39, 8.72], [-4.55, 0.91, 9.76], [-6.07, 3.47, 9.79], [-4.55, 2.63, 11.0], [-6.06, 5.25, 11.02], [-6.07, 1.75, 12.24], [-4.55, 4.38, 12.24], [-4.55, 0.88, 13.32], [-6.07, 3.5, 13.32], [-6.07, 5.26, 14.41], [-4.55, 2.63, 14.41], [-6.07, 1.75, 15.65], [-4.55, 4.38, 15.65], [-4.55, 0.88, 16.89], [-6.07, 3.5, 16.89], [-6.07, 5.26, 17.98], [-4.55, 2.63, 17.98], [-4.55, 4.38, 19.06], [-6.07, 1.75, 19.06], [-4.55, 0.87, 20.33], [-6.08, 3.52, 20.31], [-6.04, 5.26, 21.56], [-4.53, 2.66, 21.61], [-4.55, 4.41, 22.69], [-6.08, 1.77, 22.64], [-6.09, 3.52, 23.7], [-4.57, 0.91, 23.79], [-5.22, 2.64, 25.2], [-3.03, 3.55, 6.79], [-1.52, 2.68, 7.56], [-3.04, 5.22, 7.63], [-3.04, 1.75, 8.65], [-1.52, 4.39, 8.72], [-1.52, 0.91, 9.76], [-3.04, 3.47, 9.79], [-1.51, 2.63, 11.0], [-3.03, 5.25, 11.02], [-3.03, 1.75, 12.24], [-1.52, 4.38, 12.24], [-1.52, 0.88, 13.32], [-3.03, 3.5, 13.32], [-3.03, 5.26, 14.41], [-1.52, 2.63, 14.41], [-3.03, 1.75, 15.65], [-1.52, 4.38, 15.65], [-1.52, 0.88, 16.89], [-3.03, 3.5, 16.89], [-3.03, 5.26, 17.98], [-1.52, 2.63, 17.98], [-1.52, 4.38, 19.06], [-3.03, 1.75, 19.06], [-1.51, 0.87, 20.33], [-3.03, 3.48, 20.33], [-3.04, 0.07, 21.63], [-1.55, 2.69, 21.62], [-1.51, 4.43, 22.69], [-3.04, 1.8, 22.72], [-3.02, 3.58, 23.83], [-1.51, 0.95, 23.84], [-1.43, 2.74, 24.7], [-12.14, 3.55, 6.79], [-10.62, 2.68, 7.56], [-0.0, 5.22, 7.63], [-0.0, 1.75, 8.65], [-10.62, 4.39, 8.72], [-10.62, 0.91, 9.76], [-0.0, 3.47, 9.79], [-10.62, 2.63, 11.0], [-12.13, 5.25, 11.02], [-12.14, 1.75, 12.24], [-10.62, 4.38, 12.24], [-10.62, 0.88, 13.32], [-12.14, 3.5, 13.32], [-12.14, 5.26, 14.41], [-10.62, 2.63, 14.41], [-12.14, 1.75, 15.65], [-10.62, 4.38, 15.65], [-10.62, 0.88, 16.89], [-12.14, 3.5, 16.89], [-12.14, 5.26, 17.98], [-10.62, 2.63, 17.98], [-10.62, 4.38, 19.06], [-12.14, 1.75, 19.06], [-10.63, 0.88, 20.3], [0.0, 3.51, 20.32], [-0.03, 0.01, 21.56], [-10.65, 2.6, 21.51], [-10.61, 4.37, 22.59], [-12.13, 1.76, 22.65], [-12.1, 3.53, 23.68], [-10.6, 0.85, 23.64], [-11.55, 4.94, 25.07], [-3.87, 4.77, 43.61], [-8.35, 0.71, 43.06], [-6.31, 1.71, 42.88], [-6.79, 4.4, 42.69], [-4.94, 0.43, 42.29], [-3.62, 1.94, 41.98], [-8.41, 1.83, 41.22], [-6.87, 3.09, 41.23], [-5.03, 4.59, 40.68], [-5.67, 1.99, 40.19], [-3.55, 2.94, 39.82], [-7.64, 4.32, 39.89], [-8.03, 1.45, 38.63], [-6.04, 0.29, 38.67], [-3.9, 1.24, 38.29], [-4.59, 3.86, 37.97], [-8.49, 2.91, 37.5], [-7.19, 4.26, 37.07], [-6.2, 1.56, 36.74], [-4.89, 2.91, 36.31], [-8.79, 1.97, 35.84], [-3.41, 1.96, 35.53], [-7.36, 0.28, 35.14], [-5.37, 4.28, 35.03], [-5.74, 1.55, 34.06], [-3.76, 0.29, 33.95], [-7.7, 3.87, 33.56], [-8.39, 1.23, 33.25], [-6.22, 2.91, 32.78], [-4.92, 4.26, 32.35], [-3.92, 1.56, 32.02], [-8.69, 0.29, 31.59], [-6.52, 1.97, 31.12], [-7.21, 4.58, 30.8], [-5.05, 0.31, 30.46], [-3.09, 4.34, 30.38], [-3.42, 1.68, 29.37], [-7.62, 2.83, 29.22], [-5.58, 3.98, 28.79], [-5.95, 1.36, 28.59], [-4.08, 2.91, 28.04], [-8.54, 1.14, 27.69], [-7.74, 3.81, 27.08], [-6.52, 0.05, 27.29], [-3.95, 1.96, 26.39], [-5.13, 4.44, 26.12], [-8.78, 2.24, 25.52], [-6.6, 1.47, 25.93], [-9.94, 2.15, 43.61], [-2.28, 3.34, 43.06], [-0.24, 4.34, 42.88], [-0.72, 1.77, 42.69], [-11.01, 3.06, 42.29], [-9.69, 4.56, 41.98], [-2.34, 4.45, 41.22], [-0.8, 0.47, 41.23], [-11.1, 1.96, 40.68], [-11.74, 4.62, 40.19], [-9.61, 0.31, 39.82], [-1.57, 1.7, 39.89], [-1.97, 4.07, 38.63], [-12.11, 2.91, 38.67], [-9.97, 3.87, 38.29], [-10.66, 1.23, 37.97], [-2.42, 0.28, 37.5], [-1.12, 1.64, 37.07], [-0.13, 4.19, 36.74], [-10.96, 0.29, 36.31], [-2.72, 4.6, 35.84], [-9.48, 4.58, 35.53], [-1.29, 2.91, 35.14], [-11.44, 1.65, 35.03], [-11.81, 4.18, 34.06], [-9.82, 2.91, 33.95], [-1.63, 1.24, 33.56], [-2.32, 3.86, 33.25], [-0.15, 0.28, 32.78], [-10.99, 1.64, 32.35], [-9.99, 4.19, 32.02], [-2.62, 2.91, 31.59], [-0.45, 4.6, 31.12], [-1.14, 1.96, 30.8], [-11.16, 2.92, 30.46], [-9.18, 1.68, 30.37], [-9.54, 4.13, 29.28], [-1.52, 0.3, 29.17], [-11.46, 1.29, 28.82], [-12.14, 3.91, 28.58], [-10.21, 0.03, 27.87], [-2.96, 4.45, 27.75], [-1.41, 1.38, 27.06], [-12.05, 2.64, 27.07], [-10.44, 3.82, 26.48], [-10.84, 1.2, 26.3], [-2.93, 0.05, 25.59], [-0.99, 3.97, 26.01]], "largest_force_eV_per_A": 0.024}, "notes_on_the_results": {"warnings": ["The interface has rearranged, moving an atom of Li in LiRhO₂ by 3.1 Å. The work includes that, and another search could end elsewhere."]}, "run_times": ["structure search with the learned potential PET-MAD and D3 (224 atoms): 831 s on 16 vCPUs (AMD EPYC).", "r²SCAN+rVV10 potentials and edges of a bulk crystal in our DFT code, 2 runs (4 to 12 atoms): 7 to 9 s each on 16 vCPUs (AMD EPYC).", "HSE06 band edges of a bulk crystal in our DFT code, 2 runs (4 to 12 atoms): 5 to 11 s each on 16 vCPUs (AMD EPYC).", "r²SCAN+rVV10 relaxation of a slab in our DFT code, 5 runs (96 to 224 atoms): 90 to 1,783 s each on 16 vCPUs (AMD EPYC).", "r²SCAN+rVV10 single point of a slab in our DFT code, 5 runs (96 to 224 atoms): 31 to 359 s each on 16 vCPUs (AMD EPYC, Intel Xeon)."]}